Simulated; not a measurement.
{"series": "Single impacts of Ar at 50 eV on α-quartz SiO₂(0001) with 9.7 geminal silanols per nm², after adding 2.8 HCl per nm², along the normal", "what_changes": "the aim", "about": "These values are gathered from the members' own records, and the series may have further members that aren't given here. A pair of members is compared in the methods that have both. The methods disagree on it if two put it in opposite orders, each by more than any stated margin, and it's otherwise too close to tell if one is within that margin. Signs are counted likewise. A percentage is null where the mean size is within the margin. Agreement between methods doesn't show that they're right.", "quantities": [{"quantity": "the share of its energy that the projectile takes away, in %", "methods_and_checks": ["Each value is from one trajectory of a neutral atom into a slab at rest, by Born–Oppenheimer dynamics in VASP in the functional that is named. It hasn't been checked against measurements. The periodic cells are small, which can change what leaves and the damage. Such cells were tested against much larger ones with Ar, on a learned potential. Where either cell lost an atom off its top, both lost as many in about 70%. The counts of broken bonds differed by 28% of their mean. Bonds are judged by distance."], "members": [{"member": "a point 0.1 Å from the highest Si atom", "note": "In r²SCAN: The Ar is reflected, and keeps 1.72 eV (3.4% of its energy). Knocked clear, but too slow to get away: HCl (loose before the impact). Once relaxed, atoms of the slab that have moved by over 1 Å: 2 Si, 2 Cl, 4 O and 6 H (the deepest began 3.0 Å beneath the host's top), of which 2 took a like atom's place (2 with no change of bonds, as when a group turns). The furthest move is 3.26 Å. Bonds between its remaining atoms that are broken: 2 Si–O and 1 O–H. New ones: 2 Si–O and 1 O–H (0.97 to 1.66 Å). Still in the cell, but no longer within a bond's length of the slab: H₂O. Its own record lists a doubt.", "r²SCAN": 3.4}, {"member": "point 1 of an evenly scattered sequence", "note": "In r²SCAN: The Ar is reflected, and keeps 1.39 eV (2.8% of its energy). Knocked off the top: HCl (loose before the impact) and HCl (loose before the impact). The impact reaches the slab's back, so the slab wasn't relaxed. Its own record lists a doubt.", "r²SCAN": 2.8}]}, {"quantity": "the projectile's greatest depth beneath the host's highest atom, in Å", "methods_and_checks": ["Each value is from one trajectory of a neutral atom into a slab at rest, by Born–Oppenheimer dynamics in VASP in the functional that is named. It hasn't been checked against measurements."], "members": [{"member": "a point 0.1 Å from the highest Si atom", "note": "Its own record lists a doubt.", "r²SCAN": 0.09}, {"member": "point 1 of an evenly scattered sequence", "note": "Its own record lists a doubt.", "r²SCAN": 1.42}]}, {"quantity": "the greatest kinetic energy of any of the slab's atoms, in eV", "methods_and_checks": ["Each value is from one trajectory of a neutral atom into a slab at rest, by Born–Oppenheimer dynamics in VASP in the functional that is named. It hasn't been checked against measurements."], "members": [{"member": "a point 0.1 Å from the highest Si atom", "note": "Its own record lists a doubt.", "r²SCAN": 11.58}, {"member": "point 1 of an evenly scattered sequence", "note": "Its own record lists a doubt.", "r²SCAN": 17.68}]}, {"quantity": "the potential energy at the step with the greatest force on the projectile, in eV", "methods_and_checks": ["Single points in VASP on structures from one r²SCAN trajectory for each member, counted from the slab at rest and the projectile far away. All the methods share those structures, and what an impact leaves is partly chance, so their agreement doesn't make a jump between members a trend. No such energy has been checked against a measurement."], "members": [{"member": "a point 0.1 Å from the highest Si atom", "note": "Its own record lists a doubt.", "r²SCAN": 19.9, "r²SCAN+rVV10": 19.71, "PBEsol": 19.25, "RPBE": 20.7}, {"member": "point 1 of an evenly scattered sequence", "note": "Its own record lists a doubt.", "r²SCAN": 14.89, "r²SCAN+rVV10": 14.72, "PBEsol": 14.23, "RPBE": 15.43}], "agreement": {"margin": 0.2, "all methods": {"on_each_member's_sign": {"agree": 2, "disagree": 0}, "on_each_pair's_order": {"agree": 1, "disagree": 0}}, "r²SCAN+rVV10 against r²SCAN": {"on_each_member's_sign": {"agree": 2, "disagree": 0}, "on_each_pair's_order": {"agree": 1, "disagree": 0}, "mean_difference": -0.18, "mean_absolute_difference_as_percent_of_the_mean_size": 1.0, "mean_absolute_difference_in_changes_between_members_as_percent_of_their_mean_size": 0.4}, "PBEsol against r²SCAN": {"on_each_member's_sign": {"agree": 2, "disagree": 0}, "on_each_pair's_order": {"agree": 1, "disagree": 0}, "mean_difference": -0.655, "mean_absolute_difference_as_percent_of_the_mean_size": 3.8, "mean_absolute_difference_in_changes_between_members_as_percent_of_their_mean_size": 0.2}, "RPBE against r²SCAN": {"on_each_member's_sign": {"agree": 2, "disagree": 0}, "on_each_pair's_order": {"agree": 1, "disagree": 0}, "mean_difference": 0.67, "mean_absolute_difference_as_percent_of_the_mean_size": 3.9, "mean_absolute_difference_in_changes_between_members_as_percent_of_their_mean_size": 5.2}}}]}